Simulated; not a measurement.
{"series": "O replaced by S, on bare rutile SnO₂(110)", "what_changes": "the coverage", "about": "These values are gathered from the members' own records, and the series may have further members that aren't given here. A pair of members is compared in the methods that have both. The methods disagree on it if two put it in opposite orders, each by more than any stated margin, and it's otherwise too close to tell if one is within that margin. Signs are counted likewise. A percentage is null where the mean size is within the margin. Agreement between methods doesn't show that they're right.", "quantities": [{"quantity": "the mean energy of O(surface) + H₂S(g) → S(surface) + H₂O(g), in eV", "methods_and_checks": ["r²SCAN+rVV10, on the lowest structures that a search on learned potentials and DFT's relaxations found. A mean or a change counts from the starting surface. RPBE, rev-vdW-DF2 and HSE06 are single points on the r²SCAN+rVV10 structures and lattice, and of those only rev-vdW-DF2 has dispersion. The cell keeps the untreated lattice, so a modified layer can be strained. Energies have no zero-point, thermal or spin–orbit terms, and none is a barrier. These values haven't been checked against measurements."], "members": [{"member": "0.8 per nm², or 1/6 for each (1×1) cell of the unreconstructed face", "note": "The added atoms lie on the surface, and break none of its back bonds.", "r²SCAN+rVV10": -0.7, "RPBE": -0.53, "rev-vdW-DF2": -0.68, "HSE06": -0.76}, {"member": "1.6 per nm², or 1/3 for each (1×1) cell of the unreconstructed face", "note": "The added atoms lie on the surface, and break none of its back bonds.", "r²SCAN+rVV10": -0.67, "RPBE": -0.51, "rev-vdW-DF2": -0.66, "HSE06": -0.73}, {"member": "2.3 per nm², or 1/2 for each (1×1) cell of the unreconstructed face", "note": "The added atoms lie on the surface, and break none of its back bonds.", "r²SCAN+rVV10": -0.63, "RPBE": -0.47, "rev-vdW-DF2": -0.62, "HSE06": -0.68}, {"member": "3.1 per nm², or 2/3 for each (1×1) cell of the unreconstructed face", "note": "The added atoms lie on the surface, and break none of its back bonds.", "r²SCAN+rVV10": -0.55, "RPBE": -0.4, "rev-vdW-DF2": -0.58, "HSE06": -0.56}, {"member": "4.7 per nm², or 1 for each (1×1) cell of the unreconstructed face", "note": "The added atoms lie on the surface, and break none of its back bonds.", "r²SCAN+rVV10": -0.54, "RPBE": -0.37, "rev-vdW-DF2": -0.56, "HSE06": -0.55}, {"member": "7.0 per nm², or 3/2 for each (1×1) cell of the unreconstructed face", "note": "The added atoms lie on the surface, and break none of its back bonds.", "r²SCAN+rVV10": -0.42, "RPBE": -0.25, "rev-vdW-DF2": -0.44, "HSE06": -0.44}], "agreement": {"margin": 0.03, "all methods": {"on_each_member's_sign": {"agree": 6, "disagree": 0}, "on_each_pair's_order": {"agree": 13, "disagree": 0, "too_close_to_tell": 2}}, "RPBE against r²SCAN+rVV10": {"on_each_member's_sign": {"agree": 6, "disagree": 0}, "on_each_pair's_order": {"agree": 13, "disagree": 0, "too_close_to_tell": 2}, "mean_difference": 0.163, "mean_absolute_difference_as_percent_of_the_mean_size": 27.9, "mean_absolute_difference_in_changes_between_members_as_percent_of_their_mean_size": 7.5}, "rev-vdW-DF2 against r²SCAN+rVV10": {"on_each_member's_sign": {"agree": 6, "disagree": 0}, "on_each_pair's_order": {"agree": 13, "disagree": 0, "too_close_to_tell": 2}, "mean_difference": -0.005, "mean_absolute_difference_as_percent_of_the_mean_size": 3.1, "mean_absolute_difference_in_changes_between_members_as_percent_of_their_mean_size": 19.8}, "HSE06 against r²SCAN+rVV10": {"on_each_member's_sign": {"agree": 6, "disagree": 0}, "on_each_pair's_order": {"agree": 13, "disagree": 0, "too_close_to_tell": 2}, "mean_difference": -0.035, "mean_absolute_difference_as_percent_of_the_mean_size": 6.0, "mean_absolute_difference_in_changes_between_members_as_percent_of_their_mean_size": 23.0}}}, {"quantity": "the rise of the vacuum level over the slab's inside, in eV", "methods_and_checks": ["r²SCAN+rVV10, on the lowest structures that a search on learned potentials and DFT's relaxations found. A mean or a change counts from the starting surface. RPBE, rev-vdW-DF2 and HSE06 are single points on the r²SCAN+rVV10 structures and lattice, and of those only rev-vdW-DF2 has dispersion. The cell keeps the untreated lattice, so a modified layer can be strained. Energies have no zero-point, thermal or spin–orbit terms, and none is a barrier. These values haven't been checked against measurements."], "members": [{"member": "0.8 per nm², or 1/6 for each (1×1) cell of the unreconstructed face", "r²SCAN+rVV10": 0.02, "RPBE": 0.03, "rev-vdW-DF2": -0.01, "HSE06": 0.01}, {"member": "1.6 per nm², or 1/3 for each (1×1) cell of the unreconstructed face", "r²SCAN+rVV10": 0.07, "RPBE": 0.08, "rev-vdW-DF2": 0.01, "HSE06": 0.06}, {"member": "2.3 per nm², or 1/2 for each (1×1) cell of the unreconstructed face", "r²SCAN+rVV10": 0.1, "RPBE": 0.1, "rev-vdW-DF2": 0.01, "HSE06": 0.08}, {"member": "3.1 per nm², or 2/3 for each (1×1) cell of the unreconstructed face", "r²SCAN+rVV10": -0.24, "RPBE": -0.19, "rev-vdW-DF2": -0.29, "HSE06": -0.29}, {"member": "4.7 per nm², or 1 for each (1×1) cell of the unreconstructed face", "r²SCAN+rVV10": -0.47, "RPBE": -0.39, "rev-vdW-DF2": -0.49, "HSE06": -0.53}, {"member": "7.0 per nm², or 3/2 for each (1×1) cell of the unreconstructed face", "r²SCAN+rVV10": -0.53, "RPBE": -0.43, "rev-vdW-DF2": -0.56, "HSE06": -0.61}], "agreement": {"margin": 0.03, "all methods": {"on_each_member's_sign": {"agree": 3, "disagree": 0, "too_close_to_tell": 3}, "on_each_pair's_order": {"agree": 12, "disagree": 0, "too_close_to_tell": 3}}, "RPBE against r²SCAN+rVV10": {"on_each_member's_sign": {"agree": 5, "disagree": 0, "too_close_to_tell": 1}, "on_each_pair's_order": {"agree": 14, "disagree": 0, "too_close_to_tell": 1}, "mean_difference": 0.0417, "mean_absolute_difference_as_percent_of_the_mean_size": 17.5, "mean_absolute_difference_in_changes_between_members_as_percent_of_their_mean_size": 14.9}, "rev-vdW-DF2 against r²SCAN+rVV10": {"on_each_member's_sign": {"agree": 3, "disagree": 0, "too_close_to_tell": 3}, "on_each_pair's_order": {"agree": 12, "disagree": 0, "too_close_to_tell": 3}, "mean_difference": -0.0467, "mean_absolute_difference_as_percent_of_the_mean_size": 19.6, "mean_absolute_difference_in_changes_between_members_as_percent_of_their_mean_size": 9.1}, "HSE06 against r²SCAN+rVV10": {"on_each_member's_sign": {"agree": 5, "disagree": 0, "too_close_to_tell": 1}, "on_each_pair's_order": {"agree": 14, "disagree": 0, "too_close_to_tell": 1}, "mean_difference": -0.0383, "mean_absolute_difference_as_percent_of_the_mean_size": 16.1, "mean_absolute_difference_in_changes_between_members_as_percent_of_their_mean_size": 10.5}}}, {"quantity": "the mean energy of O(surface) + H₂S(g) → S(surface) + H₂O(g), with the RPA, in eV", "methods_and_checks": ["r²SCAN+rVV10, as for the other mean energy. The RPA is exact exchange and the random-phase approximation's correlation on PBEsol's orbitals, in the DFT code, as single points without spin on the r²SCAN+rVV10 structures, and rSE adds renormalised single excitations. The slabs have one shifted k-point, or 2×2 where that needed a large correction, and 10 Å or more of vacuum, and the response a cutoff of 200 eV, with the DFT code's own corrections for the mesh and that cutoff. A 2×2 mesh moved three such energies by at most 2%, and six with large corrections by 1 to 22% (about 0.02 eV at most). 400 eV moved three on Si(100) by about 1%. These values haven't been checked against measurements."], "members": [{"member": "0.8 per nm², or 1/6 for each (1×1) cell of the unreconstructed face", "r²SCAN+rVV10": -0.7, "RPA": -0.69, "RPA+rSE": -0.42}, {"member": "1.6 per nm², or 1/3 for each (1×1) cell of the unreconstructed face", "r²SCAN+rVV10": -0.67, "RPA": -0.66, "RPA+rSE": -0.39}, {"member": "2.3 per nm², or 1/2 for each (1×1) cell of the unreconstructed face", "r²SCAN+rVV10": -0.63, "RPA": -0.61, "RPA+rSE": -0.36}, {"member": "3.1 per nm², or 2/3 for each (1×1) cell of the unreconstructed face", "r²SCAN+rVV10": -0.55, "RPA": -0.52, "RPA+rSE": -0.3}, {"member": "4.7 per nm², or 1 for each (1×1) cell of the unreconstructed face", "r²SCAN+rVV10": -0.54, "RPA": -0.52, "RPA+rSE": -0.31}, {"member": "7.0 per nm², or 3/2 for each (1×1) cell of the unreconstructed face", "r²SCAN+rVV10": -0.42, "RPA": -0.42, "RPA+rSE": -0.21}], "agreement": {"margin": 0.03, "all methods": {"on_each_member's_sign": {"agree": 6, "disagree": 0}, "on_each_pair's_order": {"agree": 12, "disagree": 0, "too_close_to_tell": 3}}, "RPA against r²SCAN+rVV10": {"on_each_member's_sign": {"agree": 6, "disagree": 0}, "on_each_pair's_order": {"agree": 13, "disagree": 0, "too_close_to_tell": 2}, "mean_difference": 0.015, "mean_absolute_difference_as_percent_of_the_mean_size": 2.6, "mean_absolute_difference_in_changes_between_members_as_percent_of_their_mean_size": 10.2}, "RPA+rSE against r²SCAN+rVV10": {"on_each_member's_sign": {"agree": 6, "disagree": 0}, "on_each_pair's_order": {"agree": 12, "disagree": 0, "too_close_to_tell": 3}, "mean_difference": 0.253, "mean_absolute_difference_as_percent_of_the_mean_size": 43.3, "mean_absolute_difference_in_changes_between_members_as_percent_of_their_mean_size": 27.8}}}]}